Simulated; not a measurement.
{"series": "Pairs of As on a site of Si with a defect on a site of Si in 4H-SiC, at the charge 0", "what_changes": "the partner", "about": "These values are gathered from the members' own records, and the series may have further members that aren't given here. A pair of members is compared in the methods that have both. The methods disagree on it if two put it in opposite orders, each by more than any stated margin, and it's otherwise too close to tell if one is within that margin. Signs are counted likewise. A percentage is null where the mean size is within the margin. Agreement between methods doesn't show that they're right.", "quantities": [{"quantity": "the relaxation volume, in Å³", "methods_and_checks": ["Plane-wave PAW DFT, from supercells' stresses, with each method on its own lattice. Against measurements, and as a share of their mean size, HSE06 missed the volumes of 12 dopants in Si, Ge, GaAs and diamond by 20% on average, the pressure shifts of 16 levels in Si, Ge, GaAs and InP by 19%, and the traceless dipoles of 6 defects in Si and diamond by 26%, with every clear sign right. Most of those levels' shifts are largely the band's own. No other host was checked, and so no oxide or nitride."], "members": [{"member": "Al on a site of Si", "HSE06": 5.4, "DD-r²SCAN": 5.4, "r²SCAN": 5.5}, {"member": "B on a site of Si", "HSE06": -4.7, "DD-r²SCAN": -4.5, "r²SCAN": -4.4}, {"member": "Be on a site of Si", "HSE06": 1.4, "DD-r²SCAN": 1.7, "r²SCAN": 1.4}, {"member": "Ga on a site of Si", "HSE06": 6.2, "DD-r²SCAN": 6.1, "r²SCAN": 6.2}, {"member": "Mg on a site of Si", "HSE06": 9.3, "DD-r²SCAN": 9.3, "r²SCAN": 9.4}, {"member": "P on a site of Si", "HSE06": 5.4, "DD-r²SCAN": 5.6, "r²SCAN": 5.8}, {"member": "Sc on a site of Si", "HSE06": 11.6, "DD-r²SCAN": 11.6, "r²SCAN": 11.7}, {"member": "Ti on a site of Si", "HSE06": 9.0, "DD-r²SCAN": 9.1, "r²SCAN": 9.1}, {"member": "vanadium on a site of Si", "HSE06": 7.8, "DD-r²SCAN": 7.9, "r²SCAN": 7.9}], "agreement": {"margin": 0.7, "all methods": {"on_each_member's_sign": {"agree": 9, "disagree": 0}, "on_each_pair's_order": {"agree": 32, "disagree": 0, "too_close_to_tell": 4}}, "DD-r²SCAN against HSE06": {"on_each_member's_sign": {"agree": 9, "disagree": 0}, "on_each_pair's_order": {"agree": 32, "disagree": 0, "too_close_to_tell": 4}, "mean_difference": 0.0889, "mean_absolute_difference_as_percent_of_the_mean_size": 1.6, "mean_absolute_difference_in_changes_between_members_as_percent_of_their_mean_size": 2.7}, "r²SCAN against HSE06": {"on_each_member's_sign": {"agree": 9, "disagree": 0}, "on_each_pair's_order": {"agree": 32, "disagree": 0, "too_close_to_tell": 4}, "mean_difference": 0.133, "mean_absolute_difference_as_percent_of_the_mean_size": 2.0, "mean_absolute_difference_in_changes_between_members_as_percent_of_their_mean_size": 2.5}}}]}